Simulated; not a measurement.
{"series": "Local modes of an interstitial O paired with another defect, in silicon", "what_changes": "the partner, with the pair's charge", "about": "These values are gathered from the members' own records, and the series may have further members that aren't given here. A pair of members is compared in the methods that have both. The methods disagree on it if two put it in opposite orders, each by more than any stated margin, and it's otherwise too close to tell if one is within that margin. Signs are counted likewise. A percentage is null where the mean size is within the margin. Agreement between methods doesn't show that they're right.", "quantities": [{"quantity": "the harmonic wavenumber of the highest local vibrational mode of the defect's light atoms and their neighbours, in cm⁻¹", "methods_and_checks": ["Plane-wave PAW DFT in VASP, by finite displacements, in cells of 64 to 224 sites. Each method relaxes the defect itself, on one fixed lattice. A mode counts as local only outside the host's phonon bands, so a defect with none may still vibrate faster than one whose mode lies in a gap between them. Another method's value is for the mode that is highest in r²SCAN, though it may not be that method's own highest. It's r²SCAN's value times their ratio, which may be from a smaller cell or fewer k-points. A small v is a vacancy. For modes of heavier atoms, r²SCAN passed a check against 45 measured lines in semiconductors, with none in an oxide. It found no mode for one. Its harmonic values of the rest were 2.0% off on average and 9% at worst, and its changes between defects in one host were 8% off, with the right sign in 269 of the 270 that were over 3%. HSE06 was about 2% off, and PBEsol and RPBE 3 to 4% too low."], "members": [{"member": "Li_i–O_i(+1)", "note": "In r²SCAN it lies 100% above the host's phonon bands. The light atom with the largest share is O (81%), which is nearest to Si at 1.65 Å and Si at 1.65 Å.", "r²SCAN": 1039.0, "HSE06": 1044.0, "PBEsol": 1001.0, "RPBE": 999.0}, {"member": "B_Si–O_i(-1)", "note": "In r²SCAN it lies 122% above the host's phonon bands. The light atom with the largest share is O (81%), which is nearest to Si at 1.61 Å and Si at 1.62 Å.", "r²SCAN": 1152.0, "HSE06": 1159.0, "PBEsol": 1067.0, "RPBE": 1071.0}, {"member": "C_Si–O_i(0)", "note": "In r²SCAN it lies 116% above the host's phonon bands. The light atom with the largest share is O (80%), which is nearest to Si at 1.61 Å and Si at 1.63 Å.", "r²SCAN": 1121.0, "HSE06": 1133.0, "PBEsol": 1079.0, "RPBE": 1078.0}, {"member": "N_Si–O_i(+1)", "note": "In r²SCAN it lies 110% above the host's phonon bands. The light atom with the largest share is O (80%), which is nearest to Si at 1.61 Å and Si at 1.65 Å.", "r²SCAN": 1093.0, "HSE06": 1101.0, "PBEsol": 1046.0, "RPBE": 1047.0}, {"member": "N_Si–O_i(-1)", "note": "In r²SCAN it lies 108% above the host's phonon bands. The light atom with the largest share is O (80%), which is nearest to Si at 1.62 Å and Si at 1.64 Å.", "r²SCAN": 1080.0, "HSE06": 1093.0, "PBEsol": 1036.0, "RPBE": 1034.0}, {"member": "N_Si–O_i(0)", "note": "In r²SCAN it lies 108% above the host's phonon bands. The light atom with the largest share is O (80%), which is nearest to Si at 1.62 Å and Si at 1.64 Å.", "r²SCAN": 1078.0, "HSE06": 1090.0, "PBEsol": 1036.0, "RPBE": 1033.0}, {"member": "N_i–O_i(-1)", "note": "In r²SCAN it lies 97% above the host's phonon bands. The light atom with the largest share is O (76%), which is nearest to Si at 1.64 Å and Si at 1.65 Å.", "r²SCAN": 1022.0, "HSE06": 1037.0, "PBEsol": 983.0, "RPBE": 981.0}, {"member": "O_i–O_i(0)", "note": "In r²SCAN it lies 107% above the host's phonon bands. The light atom with the largest share is O (77%), which is nearest to Si at 1.62 Å and Si at 1.64 Å.", "r²SCAN": 1076.0, "HSE06": 1091.0, "PBEsol": 1010.0, "RPBE": 1013.0}, {"member": "F_i–O_i(+1)", "note": "In r²SCAN it lies 103% above the host's phonon bands. The light atom with the largest share is O (78%), which is nearest to Si at 1.61 Å and Si at 1.66 Å.", "r²SCAN": 1055.0, "HSE06": 1073.0, "PBEsol": 991.0, "RPBE": 992.0}, {"member": "F_i–O_i(-1)", "note": "In r²SCAN it lies 91% above the host's phonon bands. The light atom with the largest share is O (77%), which is nearest to Si at 1.65 Å and Si at 1.65 Å.", "r²SCAN": 989.0, "HSE06": 1000.0, "PBEsol": 945.0, "RPBE": 942.0}, {"member": "Al_Si–O_i(+1)", "note": "In r²SCAN it lies 27% above the host's phonon bands. The light atom with the largest share is O (64%), which is nearest to Al at 1.79 Å and Si at 1.81 Å.", "r²SCAN": 661.0, "HSE06": 654.0, "PBEsol": 617.0, "RPBE": 620.0}, {"member": "Al_Si–O_i(-1)", "note": "In r²SCAN it lies 119% above the host's phonon bands. The light atom with the largest share is O (78%), which is nearest to Si at 1.59 Å and Al at 1.69 Å.", "r²SCAN": 1136.0, "HSE06": 1143.0, "PBEsol": 1054.0, "RPBE": 1063.0}, {"member": "S_Si–O_i(+1)", "note": "In r²SCAN it lies 112% above the host's phonon bands. The light atom with the largest share is O (79%), which is nearest to Si at 1.60 Å and Si at 1.64 Å.", "r²SCAN": 1102.0, "HSE06": 1116.0}, {"member": "S_Si–O_i(+2)", "note": "In r²SCAN it lies 114% above the host's phonon bands. The light atom with the largest share is O (79%), which is nearest to Si at 1.60 Å and Si at 1.64 Å.", "r²SCAN": 1110.0, "HSE06": 1129.0, "PBEsol": 1060.0, "RPBE": 1062.0}, {"member": "S_Si–O_i(0)", "note": "In r²SCAN it lies 78% above the host's phonon bands. The light atom with the largest share is O (79%), which is nearest to Si at 1.65 Å and Si at 1.70 Å.", "r²SCAN": 926.0, "HSE06": 932.0, "PBEsol": 905.0, "RPBE": 888.0}, {"member": "Zn_Si–O_i(0)", "note": "In r²SCAN it lies 45% above the host's phonon bands. The light atom with the largest share is O (78%), which is nearest to Si at 1.73 Å and Si at 1.73 Å.", "r²SCAN": 755.0, "HSE06": 765.0, "PBEsol": 741.0, "RPBE": 727.0}, {"member": "Ge_Si–O_i(0)", "note": "In r²SCAN it lies 122% above the host's phonon bands. The light atom with the largest share is O (80%), which is nearest to Si at 1.61 Å and Si at 1.61 Å.", "r²SCAN": 1153.0, "HSE06": 1162.0, "PBEsol": 1085.0, "RPBE": 1084.0}, {"member": "As_Si–O_i(+1)", "note": "In r²SCAN it lies 120% above the host's phonon bands. The light atom with the largest share is O (80%), which is nearest to Si at 1.60 Å and Si at 1.62 Å.", "r²SCAN": 1143.0, "HSE06": 1154.0, "PBEsol": 1078.0, "RPBE": 1082.0}, {"member": "Se_Si–O_i(+1)", "note": "In r²SCAN it lies 114% above the host's phonon bands. The light atom with the largest share is O (80%), which is nearest to Si at 1.60 Å and Si at 1.64 Å.", "r²SCAN": 1113.0, "HSE06": 1131.0, "PBEsol": 1060.0, "RPBE": 1058.0}, {"member": "Se_Si–O_i(+2)", "note": "In r²SCAN it lies 117% above the host's phonon bands. The light atom with the largest share is O (79%), which is nearest to Si at 1.60 Å and Si at 1.64 Å.", "r²SCAN": 1125.0, "HSE06": 1135.0, "PBEsol": 1074.0, "RPBE": 1074.0}, {"member": "Se_Si–O_i(0)", "note": "In r²SCAN it lies 113% above the host's phonon bands. The light atom with the largest share is O (80%), which is nearest to Si at 1.61 Å and Si at 1.63 Å.", "r²SCAN": 1108.0, "HSE06": 1119.0, "PBEsol": 1056.0, "RPBE": 1052.0}, {"member": "In_Si–O_i(+1)", "note": "In r²SCAN it lies 87% above the host's phonon bands. The light atom with the largest share is O (76%), which is nearest to Si at 1.63 Å and Si at 1.67 Å. Its form may be metastable in r²SCAN.", "r²SCAN": 970.0, "HSE06": 974.0, "PBEsol": 924.0, "RPBE": 920.0}, {"member": "In_Si–O_i(0)", "note": "In r²SCAN it lies 106% above the host's phonon bands. The light atom with the largest share is O (79%), which is nearest to Si at 1.62 Å and Si at 1.63 Å.", "r²SCAN": 1071.0, "HSE06": 1087.0, "PBEsol": 1018.0, "RPBE": 1009.0}, {"member": "Sb_Si–O_i(+1)", "note": "In r²SCAN it lies 124% above the host's phonon bands. The light atom with the largest share is O (80%), which is nearest to Si at 1.60 Å and Si at 1.62 Å.", "r²SCAN": 1165.0, "HSE06": 1179.0, "PBEsol": 1096.0, "RPBE": 1101.0}, {"member": "Te_Si–O_i(+1)", "note": "In r²SCAN it lies 118% above the host's phonon bands. The light atom with the largest share is O (80%), which is nearest to Si at 1.60 Å and Si at 1.63 Å.", "r²SCAN": 1134.0, "HSE06": 1146.0, "PBEsol": 1069.0, "RPBE": 1072.0}, {"member": "Te_Si–O_i(+2)", "note": "In r²SCAN it lies 121% above the host's phonon bands. The light atom with the largest share is O (80%), which is nearest to Si at 1.59 Å and Si at 1.63 Å.", "r²SCAN": 1149.0, "HSE06": 1158.0, "PBEsol": 1079.0, "RPBE": 1081.0}, {"member": "Te_Si–O_i(0)", "note": "In r²SCAN it lies 117% above the host's phonon bands. The light atom with the largest share is O (80%), which is nearest to Si at 1.60 Å and Si at 1.63 Å. A small gap between its levels may soften it.", "r²SCAN": 1127.0, "HSE06": 1136.0, "PBEsol": 1065.0, "RPBE": 1061.0}, {"member": "Pt_Si–O_i(+1)", "note": "In r²SCAN it lies 116% above the host's phonon bands. The light atom with the largest share is O (81%), which is nearest to Si at 1.61 Å and Si at 1.62 Å.", "r²SCAN": 1122.0, "HSE06": 1128.0, "PBEsol": 1085.0, "RPBE": 1073.0}, {"member": "Pt_Si–O_i(-1)", "note": "In r²SCAN it lies 115% above the host's phonon bands. The light atom with the largest share is O (81%), which is nearest to Si at 1.61 Å and Si at 1.63 Å.", "r²SCAN": 1115.0, "HSE06": 1120.0, "PBEsol": 1075.0, "RPBE": 1065.0}, {"member": "Pt_Si–O_i(0)", "note": "In r²SCAN it lies 114% above the host's phonon bands. The light atom with the largest share is O (81%), which is nearest to Si at 1.62 Å and Si at 1.62 Å.", "r²SCAN": 1111.0, "HSE06": 1115.0, "PBEsol": 1078.0, "RPBE": 1069.0}, {"member": "Au_Si–O_i(+1)", "note": "In r²SCAN it lies 107% above the host's phonon bands. The light atom with the largest share is O (80%), which is nearest to Si at 1.62 Å and Si at 1.64 Å.", "r²SCAN": 1073.0, "HSE06": 1076.0, "PBEsol": 1038.0, "RPBE": 1030.0}, {"member": "Au_Si–O_i(-1)", "note": "In r²SCAN it lies 111% above the host's phonon bands. The light atom with the largest share is O (80%), which is nearest to Si at 1.62 Å and Si at 1.62 Å.", "r²SCAN": 1097.0, "HSE06": 1100.0, "PBEsol": 1059.0, "RPBE": 1052.0}, {"member": "Au_Si–O_i(0)", "note": "In r²SCAN it lies 108% above the host's phonon bands. The light atom with the largest share is O (80%), which is nearest to Si at 1.62 Å and Si at 1.63 Å.", "r²SCAN": 1082.0, "HSE06": 1088.0, "PBEsol": 1046.0, "RPBE": 1039.0}], "agreement": {"margin": 10.0, "all methods": {"on_each_member's_sign": {"agree": 33, "disagree": 0}, "on_each_pair's_order": {"agree": 395, "disagree": 15, "too_close_to_tell": 118}}, "HSE06 against r²SCAN": {"on_each_member's_sign": {"agree": 33, "disagree": 0}, "on_each_pair's_order": {"agree": 456, "disagree": 0, "too_close_to_tell": 72}, "mean_difference": 9.55, "mean_absolute_difference_as_percent_of_the_mean_size": 0.9, "mean_absolute_difference_in_changes_between_members_as_percent_of_their_mean_size": 6.2}, "PBEsol against r²SCAN": {"on_each_member's_sign": {"agree": 32, "disagree": 0}, "on_each_pair's_order": {"agree": 384, "disagree": 10, "too_close_to_tell": 102}, "mean_difference": -49.8, "mean_absolute_difference_as_percent_of_the_mean_size": 4.7, "mean_absolute_difference_in_changes_between_members_as_percent_of_their_mean_size": 18.5}, "RPBE against r²SCAN": {"on_each_member's_sign": {"agree": 32, "disagree": 0}, "on_each_pair's_order": {"agree": 402, "disagree": 2, "too_close_to_tell": 92}, "mean_difference": -52.5, "mean_absolute_difference_as_percent_of_the_mean_size": 4.9, "mean_absolute_difference_in_changes_between_members_as_percent_of_their_mean_size": 13.6}}}]}